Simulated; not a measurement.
{"material": "amorphous Al₇₁Si₂₀Ti₉ oxide", "family": "silicate, aluminate and oxynitride glasses", "design": {"Al": 71, "Mg": 0, "Sr": 0, "La": 0, "Y": 0, "Sc": 0, "Ta": 0, "Ti": 9, "nitrogen": 0}, "nominal_atomic_percent": {"Al": 26.84, "Si": 7.56, "Ti": 3.4, "O": 62.19}, "method": "One small cell of this glass, which a learned potential quenched from the melt. r²SCAN in the DFT code relaxed the atoms without spin, in a cell whose volume the potential had set, and HSE06 was run on the result. A gap lies between a cell's highest filled and lowest empty levels at Γ, so tail and defect states count. The formation energy is from the elements' crystals and O₂ and N₂ molecules, with no correction. The quench is many orders of magnitude faster than any real melt's, and the glass has no hydrogen or pores, so a deposited film may be denser or lighter. This composition may crystallise or unmix when it is really melted.", "check_against_measurements": "None of these values has been checked against measurements.", "atoms_in_the_cell": {"Al": 22, "O": 51, "Si": 6, "Ti": 3}, "shows_crystalline_order": false, "formation_energy_ev_per_atom": -3.079, "r2scan_gap_ev": 3.516, "hse06_gap_ev": 4.921, "relaxation": {"converged": true, "steps": 6, "energy_change_ev": -0.099, "largest_force_left_ev_per_angstrom": 0.06}, "structure_from_the_learned_potential": {"cubic_cell_side_angstrom": 10.006, "positions_angstrom": {"Al": [[9.148, 9.739, 2.918], [8.669, 6.664, 3.342], [3.656, 4.547, 3.543], [5.282, 9.307, 0.757], [8.823, 4.365, 0.499], [2.814, 7.304, 0.869], [6.968, 8.704, 5.047], [1.029, 5.413, 1.523], [1.232, 2.244, 0.584], [4.527, 7.56, 3.428], [5.869, 6.152, 8.618], [1.409, 8.134, 3.509], [1.776, 1.388, 3.412], [6.658, 0.635, 3.024], [8.219, 0.176, 0.225], [3.697, 6.084, 6.493], [8.336, 5.814, 7.966], [6.405, 5.898, 5.409], [3.68, 4.443, 9.532], [3.939, 9.835, 4.68], [8.268, 7.449, 0.683], [3.708, 3.312, 6.521]], "O": [[9.556, 6.505, 7.041], [5.193, 0.865, 1.735], [5.542, 9.125, 3.901], [1.954, 4.575, 3.026], [1.842, 2.583, 9.03], [9.081, 8.081, 2.315], [0.006, 2.136, 7.224], [6.747, 5.573, 7.122], [0.637, 4.767, 5.425], [9.521, 5.097, 3.12], [6.428, 4.443, 4.483], [4.906, 6.835, 5.248], [7.78, 2.848, 6.097], [7.87, 1.338, 8.979], [1.663, 7.027, 2.185], [9.504, 6.011, 0.633], [5.226, 5.332, 0.04], [4.596, 3.418, 2.552], [6.309, 1.906, 4.048], [2.523, 1.813, 1.757], [2.119, 6.76, 6.394], [9.277, 8.767, 9.631], [5.292, 2.729, 6.319], [8.11, 0.78, 1.918], [7.544, 7.051, 4.695], [3.33, 1.282, 4.083], [4.198, 2.875, 0.117], [4.55, 5.894, 2.842], [4.811, 9.68, 9.159], [8.587, 4.202, 8.715], [0.355, 3.676, 1.029], [3.924, 9.636, 6.374], [2.537, 5.548, 0.375], [3.742, 4.642, 7.767], [2.541, 2.072, 6.611], [0.854, 9.851, 3.334], [1.974, 8.475, 9.942], [7.442, 6.706, 9.215], [6.986, 8.898, 0.669], [7.968, 9.802, 4.185], [0.36, 0.712, 0.505], [3.069, 8.422, 3.991], [1.247, 0.117, 8.113], [7.318, 3.873, 1.247], [0.265, 7.257, 4.564], [6.65, 8.954, 6.715], [7.241, 6.385, 2.067], [4.587, 7.09, 7.87], [4.296, 8.067, 1.553], [0.563, 2.562, 3.832], [3.55, 4.584, 5.28]], "Si": [[0.602, 4.157, 3.93], [1.478, 1.699, 7.723], [6.415, 2.961, 5.212], [4.167, 2.191, 1.559], [0.663, 6.345, 5.913], [0.789, 9.435, 9.515]], "Ti": [[5.021, 8.944, 7.548], [6.06, 5.013, 1.776], [8.388, 2.547, 7.757]]}}, "structure_relaxed_by_dft": {"cubic_cell_side_angstrom": 10.006, "positions_angstrom": {"Al": [[9.136, 9.729, 2.911], [8.662, 6.65, 3.353], [3.665, 4.561, 3.552], [5.252, 9.323, 0.725], [8.83, 4.354, 0.476], [2.807, 7.299, 0.857], [6.965, 8.711, 5.084], [1.034, 5.401, 1.519], [1.254, 2.252, 0.585], [4.527, 7.556, 3.434], [5.872, 6.166, 8.605], [1.403, 8.114, 3.508], [1.774, 1.374, 3.421], [6.659, 0.635, 3.027], [8.185, 0.182, 0.191], [3.695, 6.095, 6.504], [8.338, 5.797, 7.956], [6.398, 5.901, 5.41], [3.678, 4.425, 9.524], [3.917, 9.801, 4.716], [8.282, 7.449, 0.664], [3.739, 3.318, 6.518]], "O": [[9.547, 6.507, 7.029], [5.198, 0.869, 1.738], [5.524, 9.12, 3.926], [1.956, 4.57, 3.032], [1.874, 2.621, 9.043], [9.057, 8.062, 2.314], [0.037, 2.165, 7.242], [6.741, 5.578, 7.12], [0.638, 4.757, 5.427], [9.519, 5.087, 3.117], [6.445, 4.445, 4.49], [4.906, 6.838, 5.275], [7.828, 2.862, 6.061], [7.87, 1.339, 8.948], [1.65, 7.023, 2.171], [9.504, 6.005, 0.626], [5.227, 5.345, 0.028], [4.596, 3.431, 2.549], [6.306, 1.903, 4.05], [2.536, 1.841, 1.775], [2.114, 6.763, 6.391], [9.274, 8.79, 9.645], [5.321, 2.727, 6.323], [8.113, 0.764, 1.899], [7.532, 7.056, 4.693], [3.309, 1.242, 4.115], [4.233, 2.865, 0.11], [4.554, 5.9, 2.855], [4.759, 9.736, 9.153], [8.598, 4.19, 8.701], [0.364, 3.679, 1.021], [3.863, 9.595, 6.405], [2.544, 5.54, 0.374], [3.769, 4.644, 7.765], [2.559, 2.09, 6.625], [0.845, 9.833, 3.314], [1.963, 8.471, 9.938], [7.452, 6.694, 9.211], [6.959, 8.892, 0.653], [7.949, 9.802, 4.174], [0.395, 0.725, 0.509], [3.056, 8.392, 4.005], [1.273, 0.142, 8.128], [7.321, 3.876, 1.231], [0.258, 7.24, 4.559], [6.613, 8.943, 6.746], [7.216, 6.379, 2.065], [4.576, 7.111, 7.899], [4.282, 8.081, 1.546], [0.558, 2.554, 3.83], [3.555, 4.587, 5.287]], "Si": [[0.6, 4.154, 3.93], [1.512, 1.72, 7.745], [6.447, 2.962, 5.21], [4.184, 2.202, 1.559], [0.665, 6.335, 5.91], [0.793, 9.449, 9.518]], "Ti": [[4.987, 8.961, 7.564], [6.062, 5.005, 1.752], [8.411, 2.537, 7.728]]}}, "run_times": ["a learned potential's quench at 7 K/ps in LAMMPS, 4 melts to a run, 4 runs (402 atoms): 3,470 to 3,536 s each on 4 vCPUs (AMD EPYC).", "a learned potential's quench of 6 small cells in LAMMPS (82 atoms): 202 s on 4 vCPUs (AMD EPYC).", "r²SCAN relaxation, 6 runs (82 atoms): 18 to 73 s each on 16 vCPUs (AMD EPYC, Intel Xeon).", "r²SCAN single point, 6 runs (82 atoms): 6 to 11 s each on 16 vCPUs (AMD EPYC, Intel Xeon).", "HSE06 single point, 6 runs (82 atoms): 11 to 30 s each on 16 vCPUs (AMD EPYC, Intel Xeon)."]}